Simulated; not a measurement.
{"reaction": "HfH3F + SiH4 → HfH4 + SiH3F", "what": "Exchange of ligands in the gas: F on Hf changes places with H on the Si of SiH4.", "about": "One reaction of two uncharged molecules in the gas. The first is a precursor for atomic layer or chemical vapour deposition, a fragment of one or the product of its earlier exchanges, and the other a co-reactant, etchant, by-product or radical that it may meet. Such reactions run where doses overlap, and are only analogues of those on a surface. The reaction was listed by rule, so the same pair may react faster in another way, and its molecules may never have been made. Each is taken as a monomer, though some, such as BH3 and many of Al's, dimerise. Formulas show which atoms are joined, and no multiple bonds.", "method": {"program": "PySCF 2.15.1, in Gaussian basis sets with density fitting. Elements beyond Kr have scalar-relativistic core potentials, and lighter ones no relativity.", "search": "The learned potential OrbMol-v2 searched each molecule's shapes, conformers and spins. It sought the path from random guesses with the bonds half made, and by drawing the free molecules together, and followed each saddle down on both sides. Isomers of one complex are taken to interconvert freely.", "structures": "The lowest few forms of each molecule and the lowest path's saddles were relaxed in ωB97X-D3(BJ), in def2-TZVP with def2-SVP on C and H. So were that path's intermediates, and the reactants' complex and the deepest one where the potential binds them by over 34 kJ/mol, in one whole spin. That functional also gave the harmonic vibrations (by finite differences), the dipoles, the Mayer bond orders and the Hirshfeld charges, whose free atoms are spherical, spin-restricted Hartree–Fock ones.", "energies": "Single points on those structures in def2-TZVPD, with no counterpoise correction. ωB97M-V is the main method, and each molecule has the spin that is lowest in it. Open shells are unrestricted, and so is a singlet saddle, pair's complex or molecule with a partly filled d shell, where ωB97X-D3(BJ) finds that lower. Those states were tested for stability only in that functional, from which the others start. The d⁰ molecules of Cr, Ru and Os were tested too, unless a doubt says otherwise, but are taken as open shells only where all four functionals prefer that by 8 kJ/mol or more, since exact exchange favours it. Other singlet molecules are restricted and untested. r²SCAN has no exact exchange, and usually puts barriers too low. Spin–orbit coupling is left out, but for the levels of free O, OH and halogen atoms, which are from separate first-order PBE0 runs in our DFT code.", "CCSD(T)": "On restricted Hartree–Fock orbitals with a frozen core, in def2-TZVPP, plus MP2's change on going to def2-QZVPP. It isn't extrapolated to a complete basis. Transition metals' outer s and p shells, and the d shells of Ga to Br and In to I, are correlated in these valence bases with no counterpoise correction, which overbinds their saddles and complexes (by up to 26 kJ/mol, or 39%, in a few tests in MP2).", "thermal_terms": "Ideal gases at 1 bar, of rigid rotors with unscaled harmonic vibrations, each in one conformer. The entropy of modes under about 100 cm⁻¹ is damped by Grimme's formula. All the methods share these terms.", "rates": "Transition-state theory from the free reactants over each saddle, with Eckart's tunnelling. That is in series with their meeting, as hard spheres 5 Å across, and with the products' parting, by detailed balance with such a meeting (or for a single product, with its falling apart at kT/h). They're forward rates, in the limit of high pressure, with any complex in a steady state. An error of 10 kJ/mol changes one eightfold at 300 °C. The shared entropies' error can be tenfold too, and isn't in the spread."}, "known_errors": ["Against measurements on small molecules, ωB97M-V missed three of our five marks. Its reaction enthalpies are off by 7 kJ/mol on average (8%) in 27 cases with no transition metal, which passed, and by 20 (24%) in 14 with one, which missed. Its 16 rates of abstraction are off threefold on average, which passed. Its 12 other rates are off twentyfold, and their changes between like cases by 106%, which missed. The worst are its only two of transition metals: Ti(NMe2)4 with NH3 is ten million times too slow, for no known reason, and Fe(CO)4 with H2, which changes spin, 20,000 times too fast. Its 20 activation energies are off by 7 kJ/mol (42%), which missed. In that order CCSD(T), which lacks that Ti case, is off by 6%, 16%, elevenfold, eightfold and 21%. Four more cases have no calculated rate. Nearly all the rates are of silanes and germanes, and none is of Mo, W, Ru, Rh or Ir, nor of an exchange between centres, a silylation, an addition to an oxo or a transfer of O.", "In 47 random cases with a rate, most of them small, a separate search from other random starts gave one over ten times higher in 1 (2%), by 300,000 times, and over ten times lower in 2.", "DFT refines only the potential's lowest saddle for a stage, unless that fails. "], "molecules": {"HfH3F": {"spin": "singlet", "reacting_bonds": ["Hf–F 1.89 Å, order 1.04"], "charges_e": ["Hf +0.81"], "dipole_D": 0.53, "symmetry_number": 3}, "SiH4": {"spin": "singlet", "reacting_bonds": ["Si–H 1.48 Å, order 0.96"], "charges_e": ["Si +0.29"], "dipole_D": 0.0, "symmetry_number": 12}, "HfH4": {"spin": "singlet", "reacting_bonds": ["Hf–H 1.85 Å, order 0.96"], "charges_e": ["Hf +0.76"], "dipole_D": 0.01, "symmetry_number": 12}, "SiH3F": {"spin": "singlet", "reacting_bonds": ["Si–F 1.61 Å, order 1.06"], "charges_e": ["Si +0.43"], "dipole_D": 1.32, "symmetry_number": 3}}, "reaction_enthalpy_at_298_K_kJ_mol": {"ωB97M-V": 129.0, "PW6B95-D3(BJ)": 130.6, "PBE0-D3(BJ)": 133.1, "r²SCAN-D4": 137.0, "CCSD(T)": 131.6, "range": "8.0 kJ/mol, 6% of their mean size", "signs": "agree"}, "of_which_zero_point_kJ_mol": -2.0, "reaction_entropy_at_298_K_J_mol_K": -0.5, "ωB97M-V_reaction_free_energy_at_1_bar_kJ_mol": {"100 °C": 129.1, "200 °C": 129.2, "300 °C": 129.3, "400 °C": 129.4}, "paths": [{"whole_spin": "singlet", "tries": 192, "path": "The lowest found. A lower one may exist.", "stages": [{"saddle_between": "the reactants' complex and the products' complex, by descents in DFT", "imaginary_mode_cm-1": "141i", "enthalpy_over_the_free_reactants_at_298_K_kJ_mol": {"ωB97M-V": 103.2, "PW6B95-D3(BJ)": 98.8, "PBE0-D3(BJ)": 99.9, "r²SCAN-D4": 100.3, "CCSD(T)": 104.2, "range": "5.4 kJ/mol, 5% of their mean size", "signs": "agree"}, "of_which_zero_point_kJ_mol": 6.3, "entropy_at_298_K_J_mol_K": -122.9, "parting": ["Hf–F 2.12 Å, order 0.43", "Si–H 1.73 Å, order 0.47"], "forming": ["Hf–H 1.94 Å, order 0.48", "Si–F 1.81 Å, order 0.59"], "other_bonds_between_the_two": ["Hf–Si 3.09 Å, order 0.20"], "charge_on_the_first_reactants_atoms_e": 0.01, "structure_Å": "Hf 0.00 0.00 0.00; F 1.23 0.19 1.72; H -1.21 1.34 0.40; H -1.00 -1.24 -0.94; H 1.29 0.50 -1.23; Si 1.34 -1.51 2.34; H 0.15 -1.59 1.09; H 2.27 -0.97 3.37; H 2.17 -2.39 1.49; H 0.29 -2.19 3.15"}], "lowest_complexes_found": [{"what": "the products' complex", "enthalpy_over_the_free_reactants_at_298_K_kJ_mol": {"ωB97M-V": 78.6, "PW6B95-D3(BJ)": 63.3, "PBE0-D3(BJ)": 62.8, "r²SCAN-D4": 69.0, "range": "15.8 kJ/mol, 23% of their mean size", "signs": "agree"}, "entropy_at_298_K_J_mol_K": -138.7, "parting": ["Hf–F 3.85 Å, order 0.02", "Si–H 3.60 Å, order 0.00"], "forming": ["Hf–H 1.85 Å, order 0.98", "Si–F 1.62 Å, order 1.08"], "other_bonds_between_the_two": ["Hf–Si 2.64 Å, order 0.58", "Hf–H 2.13 Å, order 0.26", "Hf–H 2.13 Å, order 0.26", "H–Si 1.72 Å, order 0.46"], "charge_on_the_first_reactants_atoms_e": -0.07}]}], "rates": {"°C": [100, 200, 300, 400], "log10_rate_constant_cm3_per_molecule_and_s": {"ωB97M-V": [-27.7, -24.2, -22.0, -20.5], "PW6B95-D3(BJ)": [-27.8, -24.1, -21.8, -20.2], "PBE0-D3(BJ)": [-28.1, -24.3, -21.9, -20.3], "r²SCAN-D4": [-28.7, -24.6, -22.1, -20.4], "CCSD(T)": [-28.0, -24.4, -22.2, -20.6], "range": [1.0, 0.5, 0.4, 0.4]}, "ωB97M-V_log10_chance_per_collision": [-18.4, -14.9, -12.8, -11.3], "ωB97M-V_limited_at_300_°C_by": "a saddle", "ωB97M-V_tunnelling_factor_at_the_highest_saddle": [1.0, 1.0, 1.0, 1.0]}, "run_times": ["search over shapes, conformers and spins, with the learned potential OrbMol-v2, 4 runs (5 atoms): 13 to 16 s each on 4 vCPUs (AMD EPYC, Intel Xeon).", "ωB97X-D3(BJ) relaxations and vibrations, and single points in four functionals, in PySCF, 4 runs (5 atoms): 24 to 121 s each on 4 vCPUs (AMD EPYC, Intel Xeon).", "search for a reaction's path, with the learned potential OrbMol-v2, 2 runs (10 atoms): 201 to 324 s each on 16 vCPUs (AMD EPYC).", "ωB97X-D3(BJ) saddle search and vibrations, and single points in four functionals, in PySCF (10 atoms): 361 s on 8 vCPUs (AMD EPYC).", "ωB97X-D3(BJ) relaxation of a complex, its vibrations, and single points in four functionals, in PySCF (10 atoms): 164 s on 8 vCPUs (Intel Xeon).", "CCSD(T) in a triple-zeta basis, and MP2 in that and a quadruple-zeta one, in PySCF (10 atoms): 536 s on 8 vCPUs (Intel Xeon).", "CCSD(T) in a triple-zeta basis, and MP2 in that and a quadruple-zeta one, in PySCF, 4 runs (5 atoms): 18 to 110 s each on 4 vCPUs (AMD EPYC, Intel Xeon)."]}